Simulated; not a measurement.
{"reaction": "SiH(CH3)3 + Br → Si(CH3)3 + HBr", "what": "Abstraction in the gas: Br takes H from Si.", "about": "One reaction of two uncharged molecules in the gas. The first is a precursor for atomic layer or chemical vapour deposition, a fragment of one or the product of its earlier exchanges, and the other a co-reactant, etchant, by-product or radical that it may meet. Such reactions run where doses overlap, and are only analogues of those on a surface. The reaction was listed by rule, so the same pair may react faster in another way, and its molecules may never have been made. Each is taken as a monomer, though some, such as BH3 and many of Al's, dimerise. Formulas show which atoms are joined, and no multiple bonds.", "method": {"program": "PySCF 2.15.1, in Gaussian basis sets with density fitting. Elements beyond Kr have scalar-relativistic core potentials, and lighter ones no relativity.", "search": "The learned potential OrbMol-v2 searched each molecule's shapes, conformers and spins. It sought the path from random guesses with the bonds half made, and by drawing the free molecules together, and followed each saddle down on both sides. Isomers of one complex are taken to interconvert freely.", "structures": "The lowest few forms of each molecule and the lowest path's saddles were relaxed in ωB97X-D3(BJ), in def2-TZVP with def2-SVP on C and H. So were that path's intermediates, and the reactants' complex and the deepest one where the potential binds them by over 34 kJ/mol, in one whole spin. That functional also gave the harmonic vibrations (by finite differences), the dipoles, the Mayer bond orders and the Hirshfeld charges, whose free atoms are spherical, spin-restricted Hartree–Fock ones.", "energies": "Single points on those structures in def2-TZVPD, with no counterpoise correction. ωB97M-V is the main method, and each molecule has the spin that is lowest in it. Open shells are unrestricted, and so is a singlet saddle, pair's complex or molecule with a partly filled d shell, where ωB97X-D3(BJ) finds that lower. Those states were tested for stability only in that functional, from which the others start. The d⁰ molecules of Cr, Ru and Os were tested too, unless a doubt says otherwise, but are taken as open shells only where all four functionals prefer that by 8 kJ/mol or more, since exact exchange favours it. Other singlet molecules are restricted and untested. r²SCAN has no exact exchange, and usually puts barriers too low. Spin–orbit coupling is left out, but for the levels of free O, OH and halogen atoms, which are from separate first-order PBE0 runs in our DFT code.", "CCSD(T)": "On restricted Hartree–Fock orbitals with a frozen core, in def2-TZVPP, plus MP2's change on going to def2-QZVPP. It isn't extrapolated to a complete basis. Transition metals' outer s and p shells, and the d shells of Ga to Br and In to I, are correlated in these valence bases with no counterpoise correction, which overbinds their saddles and complexes (by up to 26 kJ/mol, or 39%, in a few tests in MP2).", "thermal_terms": "Ideal gases at 1 bar, of rigid rotors with unscaled harmonic vibrations, each in one conformer. The entropy of modes under about 100 cm⁻¹ is damped by Grimme's formula. All the methods share these terms.", "rates": "Transition-state theory from the free reactants over each saddle, with Eckart's tunnelling. That is in series with their meeting, as hard spheres 5 Å across, and with the products' parting, by detailed balance with such a meeting (or for a single product, with its falling apart at kT/h). They're forward rates, in the limit of high pressure, with any complex in a steady state. An error of 10 kJ/mol changes one eightfold at 300 °C. The shared entropies' error can be tenfold too, and isn't in the spread."}, "known_errors": ["Against measurements on small molecules, ωB97M-V missed three of our five marks. Its reaction enthalpies are off by 7 kJ/mol on average (8%) in 27 cases with no transition metal, which passed, and by 20 (24%) in 14 with one, which missed. Its 16 rates of abstraction are off threefold on average, which passed. Its 12 other rates are off twentyfold, and their changes between like cases by 106%, which missed. The worst are its only two of transition metals: Ti(NMe2)4 with NH3 is ten million times too slow, for no known reason, and Fe(CO)4 with H2, which changes spin, 20,000 times too fast. Its 20 activation energies are off by 7 kJ/mol (42%), which missed. In that order CCSD(T), which lacks that Ti case, is off by 6%, 16%, elevenfold, eightfold and 21%. Four more cases have no calculated rate. Nearly all the rates are of silanes and germanes, and none is of Mo, W, Ru, Rh or Ir, nor of an exchange between centres, a silylation, an addition to an oxo or a transfer of O.", "In 47 random cases with a rate, most of them small, a separate search from other random starts gave one over ten times higher in 1 (2%), by 300,000 times, and over ten times lower in 2.", "DFT refines only the potential's lowest saddle for a stage, unless that fails. "], "molecules": {"SiH(CH3)3": {"spin": "singlet", "reacting_bonds": ["Si–H 1.49 Å, order 0.94"], "charges_e": ["Si +0.36"], "dipole_D": 0.64, "symmetry_number": 3}, "Br": {"spin": "doublet", "dipole_D": 0.0, "symmetry_number": 1}, "Si(CH3)3": {"spin": "doublet", "dipole_D": 0.75, "symmetry_number": 3}, "HBr": {"spin": "singlet", "reacting_bonds": ["Br–H 1.42 Å, order 0.99"], "charges_e": ["Br -0.10"], "dipole_D": 0.95, "symmetry_number": 1}}, "reaction_enthalpy_at_298_K_kJ_mol": {"ωB97M-V": 41.6, "PW6B95-D3(BJ)": 27.3, "PBE0-D3(BJ)": 17.3, "r²SCAN-D4": 12.1, "CCSD(T)": 30.1, "range": "29.5 kJ/mol, 115% of their mean size", "signs": "agree"}, "of_which_zero_point_kJ_mol": -8.2, "reaction_entropy_at_298_K_J_mol_K": 29.4, "ωB97M-V_reaction_free_energy_at_1_bar_kJ_mol": {"100 °C": 30.6, "200 °C": 27.7, "300 °C": 24.8, "400 °C": 22.0}, "paths": [{"whole_spin": "doublet", "tries": 72, "path": "The lowest found. A lower one may exist.", "stages": [{"no_barrier": "On the potential the free products can fall together into the reactants' complex with no barrier. ωB97X-D3(BJ) single points at 19 places on that approach, from +2 to -62 kJ/mol over those molecules in their lowest spins, show none over 4 kJ/mol, though one between two of them wouldn't show, and that functional and basis tend to bind more than ωB97M-V does."}]}], "rates": {"no_saddle": "The methods enter only by the reaction's free energy, so their agreement says nothing of the rate's error.", "°C": [100, 200, 300, 400], "log10_rate_constant_cm3_per_molecule_and_s": {"ωB97M-V": [-13.7, -12.5, -11.6, -11.0], "PW6B95-D3(BJ)": [-11.7, -10.9, -10.4, -10.0], "PBE0-D3(BJ)": [-10.4, -9.9, -9.7, -9.5], "r²SCAN-D4": [-9.8, -9.6, -9.5, -9.4], "CCSD(T)": [-12.1, -11.2, -10.6, -10.2], "range": [3.9, 2.9, 2.1, 1.6]}, "ωB97M-V_log10_chance_per_collision": [-4.3, -3.1, -2.3, -1.7], "ωB97M-V_limited_at_300_°C_by": "the products' parting, so this is only a ceiling, and the need to line up can make the real rate far lower"}, "run_times": ["search over shapes, conformers and spins, with the learned potential OrbMol-v2, 3 runs (2 to 14 atoms): 14 to 17 s each on 4 vCPUs (AMD EPYC, Intel Xeon).", "ωB97X-D3(BJ) relaxations and vibrations, and single points in four functionals, in PySCF, 4 runs (1 to 14 atoms): 7 to 464 s each on 4 vCPUs (AMD EPYC).", "search for a reaction's path, with the learned potential OrbMol-v2 (15 atoms): 252 s on 16 vCPUs (AMD EPYC).", "ωB97X-D3(BJ) single points along a path, in PySCF (15 atoms): 388 s on 8 vCPUs (AMD EPYC).", "CCSD(T) in a triple-zeta basis, and MP2 in that and a quadruple-zeta one, in PySCF (14 atoms): 525 s on 8 vCPUs (Intel Xeon).", "CCSD(T) in a triple-zeta basis, and MP2 in that and a quadruple-zeta one, in PySCF, 2 runs (1 to 2 atoms): 5 to 6 s each on 4 vCPUs (AMD EPYC).", "CCSD(T) in a triple-zeta basis, and MP2 in that and a quadruple-zeta one, in PySCF (13 atoms): 1,891 s on 16 vCPUs (AMD EPYC)."]}